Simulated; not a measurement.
{"formula": "Fr3Hg2F9", "space_group": "P-3m1", "property": "orbital make-up of the electronic states", "method": {"name": "r²SCAN, with Löwdin's projections of the states", "program": "our DFT code", "known_error": "In our tests on 61 crystals, our DFT code and VASP agreed within 0.05 eV on a centre and 1 point on a share nine times in ten, but another choice of orbitals often changes a share by 10 to 60% of itself, and typically moves a centre by 0.1 eV, or by 0.3 for an early metal's d and 0.7 for a metal's p."}, "notes": ["Our DFT code projects the states on free atoms' orbitals, made orthogonal by Löwdin's method, and our own script averages over energy, so counts and shares are approximate.", "A shell's centre is the mean energy of the middle 80% of its filled states, over all its element's atoms, and its marks are the means around their 10% and 90% points. Its count includes its share of the bonds, so a formally empty shell has one too.", "What a shell has below the lowest energy that is counted, as in the 2s bands of N, O and F, is left out, so its count can be short.", "Energies are from the valence-band top, and states are counted down to −12 eV, or −17 for Hg 5d. A shell may have gaps between its marks, so its centre is a mean and needn't be a level. Weight in a distant band can pull a mark far out, and the centre too.", "The shares of the highest filled and the lowest empty state are means over any states that are degenerate with them. Those within 0.3 eV can differ, since a flatter band nearby can outweigh that state.", "The rest of the states lies in shells that aren't named, such as most elements' outer s, or in no orbital, as between the atoms. Most metals' empty p shells aren't projected on, so their neighbours' counts and shares take in part of that weight.", "These states are calculated without spin–orbit coupling, which would split Hg 5d.", "The remaining notes are on the crystal's structure and ground state.", "Nearly all the compounds of Fr from which the hull is built are copies of like elements' compounds, so a missing competing phase is likelier than usual.", "r²SCAN can choose the wrong magnetic order, or give one to a crystal that really has none."], "caution": "The crystal's structure or ground state is in some doubt; see the notes after the results.", "values": {"filled_shells": {"Hg 5d": {"electrons_per_atom": 9.6, "centre_eV": -5.15, "lower_mark_eV": -6.4, "upper_mark_eV": -1.7}, "F 2p": {"electrons_per_atom": 5.7, "centre_eV": -2.19, "lower_mark_eV": -5.0, "upper_mark_eV": -0.9}}, "shares_within_0.3_eV_of_the_valence_band_top_percent": {"F 2p": 70, "Hg 5d": 27, "the rest": 2}, "shares_within_0.3_eV_of_the_conduction_band_bottom_percent": {"F 2p": 69, "Hg 5d": 30, "the rest": 2}, "shares_of_the_highest_filled_state_percent": {"F 2p": 69, "Hg 5d": 28, "the rest": 2}, "shares_of_the_lowest_empty_state_percent": {"F 2p": 68, "Hg 5d": 29, "the rest": 3}}, "structure": {"cell": {"a": 6.481, "c": 8.183}, "sites": [["Fr", "1a", 0, 0, 0], ["Fr", "2d", "1/3", "2/3", 0.3649], ["Hg", "2d", "1/3", "2/3", 0.8504], ["F", "3e", 0.5, 0, 0], ["F", "6i", 0.1779, 0.8221, 0.7025]], "relaxed_in": "r²SCAN", "starting_structure": "a guess, made by putting other elements into another crystal's structure, with its cell estimated from like compounds, by learned potentials and a fit to DFT's volumes"}, "ground_state": {"method": "r²SCAN", "program": "our DFT code", "energy_above_hull_meV_per_atom": 32, "magnetic_order": "antiferromagnetic"}, "notes_on_the_results": {"notes": ["The remaining notes are on the crystal's structure and ground state.", "In its magnetic order, a distortion strains the crystal by up to 1.2% and shifts atoms by up to 0.02 Å, which is averaged out in the structure that is given.", "The ground state's band edges weren't searched for again with spin–orbit coupling, so its gap with that may be too wide.", "In r²SCAN, a gap as narrow as this crystal's is often half the real one, or less."]}, "run_times": {"this_property": ["Our DFT code, r²SCAN single point with density of states (28 atoms, 60 k-points, 315-point k-mesh for the density of states, spin-polarised): 4.7 min on 16 vCPUs (Intel Xeon)."]}}